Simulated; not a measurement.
{"formula": "SrAu2F8", "space_group": "Pnnm", "property": "orbital make-up of the electronic states", "method": {"name": "r²SCAN, with Löwdin's projections of the states", "program": "our DFT code", "known_error": "In our tests on 61 crystals, our DFT code and VASP agreed within 0.05 eV on a centre and 1 point on a share nine times in ten, but another choice of orbitals often changes a share by 10 to 60% of itself, and typically moves a centre by 0.1 eV, or by 0.3 for an early metal's d and 0.7 for a metal's p."}, "notes": ["Our DFT code projects the states on free atoms' orbitals, made orthogonal by Löwdin's method, and our own script averages over energy, so counts and shares are approximate.", "A shell's centre is the mean energy of the middle 80% of its filled states, over all its element's atoms, and its marks are the means around their 10% and 90% points. Its count includes its share of the bonds, so a formally empty shell has one too.", "What a shell has below the lowest energy that is counted, as in the 2s bands of N, O and F, is left out, so its count can be short.", "Energies are from the valence-band top, and states are counted down to −12 eV. A shell may have gaps between its marks, so its centre is a mean and needn't be a level. Weight in a distant band can pull a mark far out, and the centre too.", "The shares of the highest filled and the lowest empty state are means over any states that are degenerate with them. Those within 0.3 eV can differ, since a flatter band nearby can outweigh that state.", "The rest of the states lies in shells that aren't named, such as most elements' outer s, or in no orbital, as between the atoms. Most metals' empty p shells aren't projected on, so their neighbours' counts and shares take in part of that weight.", "The empty d shell of Sr is projected on for the shares, and not for the counts.", "The d shell of Sr is wide enough to take in part of the neighbours' states, so its weight in the filled states can be too high.", "These states are calculated without spin–orbit coupling, which would split Au 5d.", "The remaining notes are on the crystal's structure and ground state.", "In our tests on compounds of Rh, Ir, Pd, Pt or Au with oxygen or a halogen, the gap in r²SCAN was typically 30 to 50% narrower than HSE06's, which may itself be too wide.", "With spin–orbit coupling a gap in r²SCAN is usually too narrow, so it needn't be nearer the real one than the gap without."], "caution": "The crystal's structure or ground state is in some doubt; see the notes after the results.", "structure": {"cell": {"a": 5.497, "b": 11.499, "c": 5.823}, "sites": [["Sr", "2a", 0, 0, 0], ["Au", "4g", 0.1814, 0.3028, 0], ["F", "8h", 0.1622, 0.1799, 0.2258], ["F", "8h", 0.1985, 0.4219, 0.2327]], "relaxed_in": "r²SCAN", "starting_structure": "a guess, made by putting other elements into another crystal's structure, and relaxing or resizing it with learned potentials"}, "values": {"filled_shells": {"Au 5d": {"electrons_per_atom": 8.6, "centre_eV": -2.49, "lower_mark_eV": -5.6, "upper_mark_eV": -0.1}, "F 2p": {"electrons_per_atom": 5.6, "centre_eV": -2.56, "lower_mark_eV": -5.1, "upper_mark_eV": -0.4}}, "shares_within_0.3_eV_of_the_valence_band_top_percent": {"F 2p": 54, "Au 5d": 44, "Sr 4d": 1, "the rest": 1}, "shares_within_0.3_eV_of_the_conduction_band_bottom_percent": {"Au 5d": 50, "F 2p": 45, "Sr 4d": 1, "the rest": 4}, "shares_of_the_highest_filled_state_percent": {"F 2p": 56, "Au 5d": 42, "the rest": 1}, "shares_of_the_lowest_empty_state_percent": {"Au 5d": 50, "F 2p": 42, "Sr 4d": 3, "the rest": 6}}, "ground_state": {"method": "r²SCAN", "program": "our DFT code", "energy_above_hull_meV_per_atom": 20, "magnetic_order": "none"}, "notes_on_the_results": {"notes": ["The remaining notes are on the crystal's structure and ground state.", "The crystal's relaxation began in space group P2_1/c with 22 atoms in the primitive cell, and ended within 0.03 Å of the higher symmetry of space group Pnnm.", "The crystal lies 20 meV per atom above another structure of this formula, one built by analogy with a form of BaAu₂F₈, in space group I-4."]}, "run_times": {"this_property": ["Our DFT code, r²SCAN single point with density of states, 2 runs (22 atoms, 75 k-points, 500-point k-mesh for the density of states): 40 to 53 s each on 16 vCPUs (AMD EPYC).", "Of these, the runs added for the analysis of the shells (methods run: r²SCAN) used 14 vCPU-minutes.", "Of these, the runs added for the analysis of the band edges (methods run: r²SCAN) used 11 vCPU-minutes.", "A calculation may also rest on runs that weren't added for it."]}}